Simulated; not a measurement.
{"formula": "RbHPo", "space_group": "Amm2", "property": "plasma frequency and Fermi velocity", "method": {"name": "r²SCAN+rVV10", "program": "The DFT code and BoltzTraP2 26.3.1", "known_error": "In our tests on 28 metals, its plasma frequencies missed the measured ones by 13% in the median and were mostly too high, most of all in the magnets Fe and FeSn, at 1.7 and 2.6 times the measured."}, "notes": ["The remaining notes are on the crystal's structure and ground state.", "Rough estimates, from structures that learned potentials relaxed, put some other structures of this formula higher, and DFT didn't calculate them.", "Nearly all the compounds of Po from which the hull is built are copies of like elements' compounds, so a missing competing phase is likelier than usual."], "caution": "Some of these results are doubtful; see the notes after them.", "values": {"plasma_frequency_eV": null, "rms_fermi_velocity_1e5_m_per_s": null, "resistivity_times_mean_free_path_1e-16_ohm_m2": null}, "structure": {"cell": {"a": 6.46, "b": 6.028, "c": 10.148}, "sites": [["Rb", "2a", 0, 0, 0], ["Rb", "2b", 0.5, 0, 0.3244], ["H", "4d", 0, 0.0625, 0.3002], ["Po", "4c", 0.2498, 0, 0.6619]], "relaxed_in": "r²SCAN+rVV10", "starting_structure": "a guess, made by putting other elements into another crystal's structure, with its cell estimated from like compounds, by learned potentials and a fit to DFT's volumes"}, "ground_state": {"method": "r²SCAN+rVV10", "program": "dft", "energy_above_hull_meV_per_atom": 16, "magnetic_order": "none"}, "notes_on_the_results": {"notes": ["The sums over the Fermi surface are at 300 K, without spin–orbit coupling. The plasma frequency is Drude's, unscreened. All electrons are taken to have one mean free path λ, which isn't calculated. Correlations that make electrons heavier are left out. The figures below failed a check, so they are only a guide, and aren't given as values.", "The plasma frequency is 6.47 eV along a, 0.56 along c and 0.50 along b, with a root mean square of 3.76. The root-mean-square velocity is 6.27 × 10⁵ m/s. On their own k-mesh, these sums have 0.45 states per eV and atom at the Fermi level.", "The resistivity times λ is 13.8 × 10⁻¹⁶ Ω m² along a, 214 along c and 260 along b, with a harmonic mean of 37.1.", "These figures aren't quite converged: between the two densest k-meshes that were used, the lowest, the middle and the highest plasma frequency differ by 0.01, 0.00 and 0.30 eV, and their root mean square by 5%.", "These figures fail our check of the slopes at some points, where the interpolated ones are about 9% too shallow."]}, "run_times": {"this_property": ["r²SCAN+rVV10 single point with band energies (6 atoms, 240 k-points, bands at 76 k-points): 53 s on 4 vCPUs (Intel Xeon).", "r²SCAN+rVV10 single point with band energies, 12 runs (6 atoms, 240 k-points): from 19 s (bands at 440 k-points) to 4.4 min (bands at 3,344 k-points) on 16 vCPUs, summing to 18 min.", "BoltzTraP2, band interpolation and Boltzmann transport, 4 runs (6 atoms, 3 bands): from 7 s (216 irreducible k-points) to 10 s (1,197 irreducible k-points) on 4 vCPUs, summing to 33 s.", "BoltzTraP2, band interpolation and Boltzmann transport, 2 runs (6 atoms, 3 bands): 42 s (3,344 irreducible k-points) and 4.3 min (9,097 irreducible k-points) on 32 vCPUs (AMD EPYC).", "Together these used 7.5 vCPU-hours."]}}